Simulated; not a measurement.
{"material": "P-3m1 HfS₂(0001) on Pmn2₁ Cu₂ZnSiS₄(010)", "family": "junctions of semiconductors and insulators", "design": {"substrate": "Cu2ZnSiS4", "film": "HfS2", "fit": 1}, "method": "One abrupt interface between two stoichiometric slabs in vacuum, at 0 K, with the film strained to the substrate. Indices are on the axes of each space group's standard setting. Each crystal was relaxed beforehand in r²SCAN+rVV10 in VASP. The learned potential PET-MAD ranked its faces and endings, and with D3 chose the arrangement, and but for magnetic metals and some other magnets set the film's thinning and inner displacements and each slab's far face, which DFT holds as they are. r²SCAN+rVV10 in our DFT code (PAW, 480 eV, dipole correction) relaxed up to 6 Å on each side of the interface, and the same atoms of each slab alone, for up to three pairs of endings. The values are those of the pair with the highest work of separation less the cost of its two cuts, which is the potential's less what the bare slabs gain in DFT. Band edges are those of the unstrained bulk crystals in HSE06, plus any spin–orbit shift from r²SCAN in VASP, lined up by the atoms' potentials in each slab's middle, and followed to the interface along any field there.", "check_against_measurements": {"summary": "The valence offsets were compared with published measurements on 103 pairs, whatever face was measured, and the conduction offsets on 40, many of them derived from measured gaps. They were 0.91 and 0.93 eV off (root mean square). Half of the valence offsets were within 0.38 eV, but 19 missed by over 1 eV, and the worst by 3.9 eV. Sorted afterwards, those with a face that is said to be made neutral by a partly filled plane, or with a warning of a field, did no better than predicting no change, and those with a gap of over 6 eV were about 1.2 eV off. The work and the dipole are unchecked. About a fifth of the library was added after this comparison: most of its magnets, ordered alloys and semimetals, every crystal of over 24 atoms, and those with Pr, Nd or a noble gas.", "properties": {"valence offset": {"bar": "missed, with a mean error in a change of 0.92 eV, against a bar of 0.35 and 1.76 for predicting no change", "least_change_taken_as_resolved": "0.95 eV"}, "conduction offset": {"bar": "missed, with a mean error in a change of 0.70 eV, against a bar of 0.35 and 1.42 for predicting no change", "least_change_taken_as_resolved": "0.95 eV"}}}, "warnings": ["Nothing tests how far the two crystals would react in time, or whether this interface could be grown. Other faces, endings or oxygen contents can give very different values."], "substrate": {"formula": "Cu2ZnSiS4", "space_group": "Pmn2_1", "lattice_lengths_A": [7.283, 6.384, 6.099], "face": "(010)", "cells_in_the_ending": 1, "outer_planes_before_relaxing": "Cu₂S₂, ZnSiS₂ at 1.1 Å", "on_the_relaxed_bare_face": "each element's outermost atom lies at a depth of 0.0 Å for S, 0.7 Å for Cu, 1.1 Å for Si and 1.2 Å for Zn", "hse06_gap_eV": 2.7, "r2scan_rvv10_gap_without_spin_orbit_coupling_eV": 1.81, "spin_orbit_coupling_included": true, "bare_ionisation_energy_eV": 5.8, "bare_electron_affinity_eV": 3.1}, "film": {"formula": "HfS2", "space_group": "P-3m1", "lattice_lengths_A": [3.63, 3.63, 5.885], "face": "(0001)", "cells_in_the_ending": 1, "outer_planes_before_relaxing": "S, Hf at 1.4 Å, S at 2.9 Å", "on_the_relaxed_bare_face": "each element's outermost atom lies at a depth of 0.0 Å for S and 1.5 Å for Hf", "note": "The lattice lengths are the unstrained crystal's, and the bare levels the strained film's.", "hse06_gap_eV": 1.85, "r2scan_rvv10_gap_without_spin_orbit_coupling_eV": 1.33, "spin_orbit_coupling_included": true, "bare_ionisation_energy_eV": 6.78, "bare_electron_affinity_eV": 4.93}, "fit": "4 cells of HfS₂(0001) on 1 of Cu₂ZnSiS₄(010), with [1-100] along [001], in 44.4 Å² and 96 atoms; the film is strained by +0.3% and −3.0% in the plane and +1.0% along its normal", "values": {"valence_offset_eV": -0.83, "conduction_offset_eV": -1.68, "work_of_separation_J_per_m2": 0.34, "shortest_distance_across_A": 2.4, "interface_dipole_eV": 0.15, "alignment": "staggered (type II), with the lower conduction edge in HfS₂ and the higher valence edge in Cu₂ZnSiS₄"}, "standard_errors": {}, "definitions": {"valence_offset_eV": "The film's valence edge less the substrate's.", "conduction_offset_eV": "The film's conduction edge less the substrate's.", "work_of_separation_J_per_m2": "The energy to part the interface into two relaxed slabs, with the film still strained.", "shortest_distance_across_A": "The shortest distance between an atom of the substrate and one of the film.", "interface_dipole_eV": "How far joining raises the film's levels against the substrate's, from where a common vacuum level puts them."}, "search": ["the learned potential PET-MAD, with D3's dispersion, relaxed 32 placings, and has a work of separation of 0.46 J/m² for this one", "Cu₂ZnSiS₄ ends, before relaxing and in one cell of its face, in Cu₂S₂, ZnSiS₂ at 1.1 Å", "HfS₂ ends, before relaxing and in one cell of its face, in S, Hf at 1.4 Å, S at 2.9 Å"], "other_endings": [], "bonding": "shortest distance across 2.40 Å (S–Cu, the film's atom first); contacts within 1.17 times their covalent radii and 0.7 Å of both atoms' shortest: S–Cu 4.5 per nm² at 2.40 Å", "structure": {"cell_A": [[6.099, 0.0, 0.0], [0.0, 7.283, 0.0], [0.0, 0.0, 53.76]], "symbols": "S S Cu Cu S Si Zn S S Zn Si S Cu Cu S S S S Cu Cu S Si Zn S S Zn Si S Cu Cu S S S S Cu Cu S Si Zn S S Zn Si S Cu Cu S S S Hf S S Hf S S Hf S S Hf S S Hf S S Hf S S Hf S S Hf S S Hf S S Hf S S Hf S S Hf S S Hf S S Hf S S Hf S S Hf S", "substrate_atoms": 48, "positions_from_the_learned_potential_A": [[0.71, 1.73, 6.76], [0.71, 5.56, 6.76], [2.79, 1.82, 7.45], [2.79, 5.46, 7.45], [4.01, 7.28, 7.78], [0.08, 0.0, 7.84], [0.13, 3.65, 7.98], [3.85, 3.64, 8.12], [0.76, 0.0, 9.89], [3.09, 0.0, 9.94], [3.1, 3.64, 10.12], [0.96, 3.64, 10.16], [6.09, 1.79, 11.08], [6.09, 5.5, 11.07], [3.83, 1.9, 11.14], [3.83, 5.39, 11.14], [0.77, 1.73, 13.24], [0.77, 5.55, 13.24], [3.03, 1.84, 13.28], [3.03, 5.44, 13.28], [4.0, 0.0, 14.22], [0.05, 0.0, 14.28], [0.04, 3.64, 14.4], [3.8, 3.64, 14.45], [0.75, 0.0, 16.3], [3.09, 0.0, 16.35], [3.09, 3.64, 16.46], [0.95, 3.64, 16.53], [6.08, 1.8, 17.47], [6.08, 5.48, 17.47], [3.82, 1.91, 17.51], [3.82, 5.37, 17.51], [0.74, 1.72, 19.65], [0.74, 5.56, 19.65], [3.0, 1.82, 19.65], [3.0, 5.44, 19.65], [3.98, 7.28, 20.54], [0.01, 7.28, 20.72], [0.01, 3.64, 20.82], [3.78, 3.64, 20.73], [0.73, 7.28, 22.75], [3.07, 0.0, 22.67], [3.11, 3.64, 22.78], [0.95, 3.64, 22.93], [6.02, 1.84, 23.86], [6.02, 5.44, 23.88], [3.77, 1.9, 23.77], [3.77, 5.38, 23.77], [4.35, 5.45, 47.0], [5.35, 3.63, 45.54], [3.3, 3.63, 44.09], [4.29, 5.46, 41.08], [5.29, 3.64, 39.62], [3.25, 3.64, 38.16], [4.29, 5.46, 35.14], [5.29, 3.64, 33.68], [3.25, 3.64, 32.22], [4.28, 5.46, 29.23], [5.24, 3.64, 27.76], [3.17, 3.64, 26.4], [4.35, 1.81, 47.0], [5.35, 7.27, 45.54], [3.3, 7.27, 44.09], [4.29, 1.82, 41.08], [5.29, 7.28, 39.62], [3.25, 7.28, 38.16], [4.29, 1.82, 35.14], [5.29, 7.28, 33.68], [3.25, 7.28, 32.22], [4.28, 1.82, 29.23], [5.24, 7.28, 27.75], [3.17, 7.28, 26.37], [1.3, 7.27, 47.0], [2.3, 5.45, 45.54], [0.25, 5.45, 44.09], [1.24, 7.28, 41.08], [2.24, 5.46, 39.62], [0.2, 5.46, 38.16], [1.24, 7.28, 35.14], [2.24, 5.46, 33.68], [0.2, 5.46, 32.22], [1.17, 7.28, 29.25], [2.21, 5.46, 27.84], [0.18, 5.46, 26.26], [1.3, 3.63, 47.0], [2.3, 1.81, 45.54], [0.25, 1.81, 44.09], [1.24, 3.64, 41.08], [2.24, 1.82, 39.62], [0.2, 1.81, 38.16], [1.24, 3.64, 35.14], [2.24, 1.82, 33.68], [0.2, 1.81, 32.22], [1.16, 3.64, 29.25], [2.2, 1.82, 27.84], [0.18, 1.82, 26.26]], "relaxed_positions_A": [[0.71, 1.73, 6.76], [0.71, 5.56, 6.76], [2.79, 1.82, 7.45], [2.79, 5.46, 7.45], [4.01, 7.28, 7.78], [0.08, 0.0, 7.84], [0.13, 3.65, 7.98], [3.85, 3.64, 8.12], [0.76, 0.0, 9.89], [3.09, 0.0, 9.94], [3.1, 3.64, 10.12], [0.96, 3.64, 10.16], [6.09, 1.79, 11.08], [6.09, 5.5, 11.07], [3.83, 1.9, 11.14], [3.83, 5.39, 11.14], [0.77, 1.73, 13.24], [0.77, 5.55, 13.24], [3.03, 1.84, 13.28], [3.03, 5.44, 13.28], [4.0, 0.0, 14.22], [0.05, 0.0, 14.28], [0.04, 3.64, 14.4], [3.8, 3.64, 14.45], [0.75, 0.0, 16.3], [3.09, 0.0, 16.35], [3.09, 3.64, 16.46], [0.95, 3.64, 16.53], [6.08, 1.8, 17.47], [6.08, 5.48, 17.47], [3.82, 1.91, 17.51], [3.82, 5.37, 17.51], [0.75, 1.73, 19.65], [0.75, 5.55, 19.65], [3.0, 1.83, 19.64], [3.0, 5.45, 19.64], [3.98, 7.28, 20.54], [0.01, 7.28, 20.71], [0.0, 3.64, 20.82], [3.77, 3.64, 20.75], [0.73, 7.28, 22.75], [3.07, -0.0, 22.66], [3.11, 3.64, 22.78], [0.95, 3.64, 22.94], [6.03, 1.84, 23.88], [6.03, 5.44, 23.88], [3.78, 1.9, 23.78], [3.78, 5.38, 23.78], [4.36, 5.45, 47.03], [5.36, 3.63, 45.57], [3.31, 3.63, 44.12], [4.31, 5.46, 41.11], [5.3, 3.64, 39.65], [3.26, 3.64, 38.19], [4.31, 5.46, 35.17], [5.3, 3.64, 33.71], [3.26, 3.64, 32.25], [4.28, 5.46, 29.24], [5.24, 3.64, 27.77], [3.17, 3.64, 26.41], [4.36, 1.81, 47.03], [5.36, 7.27, 45.57], [3.31, 7.27, 44.12], [4.31, 1.82, 41.11], [5.3, 7.28, 39.65], [3.26, 7.28, 38.19], [4.31, 1.82, 35.17], [5.3, 7.28, 33.71], [3.26, 7.28, 32.25], [4.28, 1.81, 29.24], [5.24, 7.28, 27.76], [3.17, 7.28, 26.38], [1.31, 7.28, 47.03], [2.31, 5.45, 45.57], [0.27, 5.45, 44.12], [1.26, 7.28, 41.11], [2.26, 5.46, 39.65], [0.21, 5.46, 38.19], [1.26, 7.28, 35.17], [2.26, 5.46, 33.71], [0.21, 5.46, 32.25], [1.17, 7.28, 29.27], [2.2, 5.46, 27.85], [0.18, 5.46, 26.27], [1.31, 3.63, 47.03], [2.31, 1.81, 45.57], [0.27, 1.81, 44.12], [1.26, 3.64, 41.11], [2.26, 1.82, 39.65], [0.21, 1.82, 38.19], [1.26, 3.64, 35.17], [2.26, 1.82, 33.71], [0.21, 1.82, 32.25], [1.17, 3.64, 29.27], [2.2, 1.82, 27.85], [0.18, 1.82, 26.27]], "largest_force_eV_per_A": 0.011}, "run_times": ["structure search with the learned potential PET-MAD and D3 (96 atoms): 157 s on 16 vCPUs (AMD EPYC).", "r²SCAN+rVV10 potentials and edges of a bulk crystal in our DFT code, 2 runs (3 to 16 atoms): 5 to 27 s each on 16 vCPUs (AMD EPYC).", "HSE06 band edges of a bulk crystal in our DFT code, 2 runs (3 to 16 atoms): 8 to 15 s each on 16 vCPUs (AMD EPYC).", "r²SCAN+rVV10 relaxation of a slab in our DFT code, 3 runs (48 to 96 atoms): 28 to 185 s each on 16 vCPUs (AMD EPYC).", "r²SCAN+rVV10 single point of a slab in our DFT code, 3 runs (48 to 96 atoms): 26 to 211 s each on 16 vCPUs (AMD EPYC)."]}